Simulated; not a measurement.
{"reaction": "CoCl2 + SiHCl3 → Co(SiCl3)Cl + HCl", "what": "Silylation in the gas: the SiCl3 of SiHCl3 takes the place of Cl on Co, and that leaves with its H.", "about": "One reaction of two uncharged molecules in the gas. The first is a precursor for atomic layer or chemical vapour deposition, a fragment of one or the product of its earlier exchanges, and the other a co-reactant, etchant, by-product or radical that it may meet. Such reactions run where doses overlap, and are only analogues of those on a surface. The reaction was listed by rule, so the same pair may react faster in another way, and its molecules may never have been made. Each is taken as a monomer, though some, such as BH3 and many of Al's, dimerise. Formulas show which atoms are joined, and no multiple bonds.", "method": {"program": "PySCF 2.15.1, in Gaussian basis sets with density fitting. Elements beyond Kr have scalar-relativistic core potentials, and lighter ones no relativity.", "search": "The learned potential OrbMol-v2 searched each molecule's shapes, conformers and spins. It sought the path from random guesses with the bonds half made, and by drawing the free molecules together, and followed each saddle down on both sides. Isomers of one complex are taken to interconvert freely.", "structures": "The lowest few forms of each molecule and the lowest path's saddles were relaxed in ωB97X-D3(BJ), in def2-TZVP with def2-SVP on C and H. So were that path's intermediates, and the reactants' complex and the deepest one where the potential binds them by over 34 kJ/mol, in one whole spin. That functional also gave the harmonic vibrations (by finite differences), the dipoles, the Mayer bond orders and the Hirshfeld charges, whose free atoms are spherical, spin-restricted Hartree–Fock ones.", "energies": "Single points on those structures in def2-TZVPD, with no counterpoise correction. ωB97M-V is the main method, and each molecule has the spin that is lowest in it. Open shells are unrestricted, and so is a singlet saddle, pair's complex or molecule with a partly filled d shell, where ωB97X-D3(BJ) finds that lower. Those states were tested for stability only in that functional, from which the others start. The d⁰ molecules of Cr, Ru and Os were tested too, unless a doubt says otherwise, but are taken as open shells only where all four functionals prefer that by 8 kJ/mol or more, since exact exchange favours it. Other singlet molecules are restricted and untested. r²SCAN has no exact exchange, and usually puts barriers too low. Spin–orbit coupling is left out, but for the levels of free O, OH and halogen atoms, which are from separate first-order PBE0 runs in our DFT code.", "CCSD(T)": "On restricted Hartree–Fock orbitals with a frozen core, in def2-TZVPP, plus MP2's change on going to def2-QZVPP. It isn't extrapolated to a complete basis. Transition metals' outer s and p shells, and the d shells of Ga to Br and In to I, are correlated in these valence bases with no counterpoise correction, which overbinds their saddles and complexes (by up to 26 kJ/mol, or 39%, in a few tests in MP2).", "thermal_terms": "Ideal gases at 1 bar, of rigid rotors with unscaled harmonic vibrations, each in one conformer. The entropy of modes under about 100 cm⁻¹ is damped by Grimme's formula. All the methods share these terms.", "rates": "Transition-state theory from the free reactants over each saddle, with Eckart's tunnelling. That is in series with their meeting, as hard spheres 5 Å across, and with the products' parting, by detailed balance with such a meeting (or for a single product, with its falling apart at kT/h). They're forward rates, in the limit of high pressure, with any complex in a steady state. An error of 10 kJ/mol changes one eightfold at 300 °C. The shared entropies' error can be tenfold too, and isn't in the spread."}, "known_errors": ["Against measurements on small molecules, ωB97M-V missed three of our five marks. Its reaction enthalpies are off by 7 kJ/mol on average (8%) in 27 cases with no transition metal, which passed, and by 20 (24%) in 14 with one, which missed. Its 16 rates of abstraction are off threefold on average, which passed. Its 12 other rates are off twentyfold, and their changes between like cases by 106%, which missed. The worst are its only two of transition metals: Ti(NMe2)4 with NH3 is ten million times too slow, for no known reason, and Fe(CO)4 with H2, which changes spin, 20,000 times too fast. Its 20 activation energies are off by 7 kJ/mol (42%), which missed. In that order CCSD(T), which lacks that Ti case, is off by 6%, 16%, elevenfold, eightfold and 21%. Four more cases have no calculated rate. Nearly all the rates are of silanes and germanes, and none is of Mo, W, Ru, Rh or Ir, nor of an exchange between centres, a silylation, an addition to an oxo or a transfer of O.", "In 47 random cases with a rate, most of them small, a separate search from other random starts gave one over ten times higher in 1 (2%), by 300,000 times, and over ten times lower in 2.", "DFT refines only the potential's lowest saddle for a stage, unless that fails. "], "molecules": {"CoCl2": {"spin": "quartet", "reacting_bonds": ["Co–Cl 2.09 Å, order 1.13"], "charges_e": ["Co +0.44"], "dipole_D": 0.0, "symmetry_number": 2}, "SiHCl3": {"spin": "singlet", "reacting_bonds": ["H–Si 1.47 Å, order 0.94"], "dipole_D": 0.83, "symmetry_number": 3}, "Co(SiCl3)Cl": {"spin": "quartet", "other_spins_over_it_kJ_mol": {"doublet": {"ωB97M-V": 25.4, "PW6B95-D3(BJ)": 19.3, "PBE0-D3(BJ)": 33.9, "r²SCAN-D4": -15.4}}, "reacting_bonds": ["Co–Si 2.38 Å, order 0.93"], "charges_e": ["Co +0.47"], "dipole_D": 0.44, "symmetry_number": 3}, "HCl": {"spin": "singlet", "reacting_bonds": ["H–Cl 1.28 Å, order 0.99"], "dipole_D": 1.26, "symmetry_number": 1}}, "reaction_enthalpy_at_298_K_kJ_mol": {"ωB97M-V": 137.7, "PW6B95-D3(BJ)": 132.1, "PBE0-D3(BJ)": 123.7, "r²SCAN-D4": 139.5, "CCSD(T)": 136.7, "range": "15.8 kJ/mol, 12% of their mean size", "signs": "agree"}, "of_which_zero_point_kJ_mol": -6.9, "reaction_entropy_at_298_K_J_mol_K": 2.6, "ωB97M-V_reaction_free_energy_at_1_bar_kJ_mol": {"100 °C": 137.3, "200 °C": 137.7, "300 °C": 138.1, "400 °C": 138.6}, "paths": [{"whole_spin": "quartet", "tries": 216, "path": "The lowest found. A lower one may exist.", "stages": [{"saddle_between": "the reactants' complex and the products' complex, by descents in DFT", "imaginary_mode_cm-1": "259i", "enthalpy_over_the_free_reactants_at_298_K_kJ_mol": {"ωB97M-V": 131.8, "PW6B95-D3(BJ)": 115.0, "PBE0-D3(BJ)": 106.2, "r²SCAN-D4": 96.0, "CCSD(T)": 131.4, "range": "35.8 kJ/mol, 31% of their mean size", "signs": "agree"}, "of_which_zero_point_kJ_mol": -7.5, "entropy_at_298_K_J_mol_K": -133.7, "parting": ["Co–Cl 2.41 Å, order 0.48", "H–Si 2.14 Å, order 0.19"], "forming": ["Co–Si 2.39 Å, order 0.66", "H–Cl 1.40 Å, order 0.65"], "other_bonds_between_the_two": ["Co–Cl 2.42 Å, order 0.44", "Co–H 1.97 Å, order 0.13"], "charge_on_the_first_reactants_atoms_e": -0.05, "spin_on_them": 2.76, "structure_Å": "Co 0.00 0.00 0.00; Cl -1.72 0.58 1.10; Cl 1.16 1.01 -1.86; Cl 1.13 -2.07 0.58; Si 2.05 -0.21 1.21; H 1.65 0.93 -0.55; Cl 1.97 -0.19 3.23; Cl 4.01 -0.41 0.68"}], "lowest_complexes_found": [{"what": "the reactants' complex", "enthalpy_over_the_free_reactants_at_298_K_kJ_mol": {"ωB97M-V": -27.8, "PW6B95-D3(BJ)": -33.1, "PBE0-D3(BJ)": -30.9, "r²SCAN-D4": -27.9, "range": "5.3 kJ/mol, 18% of their mean size", "signs": "agree"}, "entropy_at_298_K_J_mol_K": -138.8, "parting": ["Co–Cl 2.17 Å, order 0.91", "H–Si 1.46 Å, order 0.95"], "forming": ["Co–Si 3.10 Å, order 0.05", "H–Cl 3.10 Å, order 0.00"], "other_bonds_between_the_two": ["Co–Cl 2.61 Å, order 0.24", "Co–Cl 2.61 Å, order 0.24"], "charge_on_the_first_reactants_atoms_e": -0.3, "spin_on_them": 2.92}]}], "rates": {"°C": [100, 200, 300, 400], "log10_rate_constant_cm3_per_molecule_and_s": {"ωB97M-V": [-31.9, -27.9, -25.3, -23.4], "PW6B95-D3(BJ)": [-29.6, -26.1, -23.8, -22.1], "PBE0-D3(BJ)": [-28.4, -25.1, -23.0, -21.5], "r²SCAN-D4": [-28.9, -24.8, -22.4, -20.8], "CCSD(T)": [-31.9, -27.9, -25.3, -23.4], "range": [3.5, 3.1, 2.9, 2.6]}, "ωB97M-V_log10_chance_per_collision": [-22.4, -18.4, -15.8, -14.0], "ωB97M-V_limited_at_300_°C_by": "a saddle", "ωB97M-V_tunnelling_factor_at_the_highest_saddle": [1.0, 1.0, 1.0, 1.0]}, "doubts": ["Some of these results are doubtful; see the notes after them."], "notes_on_the_results": {"doubts": ["Co(SiCl3)Cl is lower as a doublet in r²SCAN-D4 (15 kJ/mol), but every method's values are for the quartet."]}, "run_times": ["search over shapes, conformers and spins, with the learned potential OrbMol-v2, 4 runs (2 to 6 atoms): 10 to 29 s each on 4 vCPUs (AMD EPYC, Intel Xeon).", "ωB97X-D3(BJ) relaxations and vibrations, and single points in four functionals, in PySCF, 2 runs (3 to 6 atoms): 1,022 to 4,623 s each on 16 vCPUs (AMD EPYC).", "ωB97X-D3(BJ) relaxations and vibrations, and single points in four functionals, in PySCF (5 atoms): 83 s on 8 vCPUs (Intel Xeon).", "ωB97X-D3(BJ) relaxations and vibrations, and single points in four functionals, in PySCF (2 atoms): 8 s on 4 vCPUs (AMD EPYC).", "search for a reaction's path, with the learned potential OrbMol-v2, 2 runs (8 atoms): 207 to 273 s each on 16 vCPUs (AMD EPYC).", "ωB97X-D3(BJ) saddle search and vibrations, and single points in four functionals, in PySCF (8 atoms): 6,127 s on 8 vCPUs (AMD EPYC).", "ωB97X-D3(BJ) relaxation of a complex, its vibrations, and single points in four functionals, in PySCF (8 atoms): 2,408 s on 8 vCPUs (Intel Xeon).", "CCSD(T) in a triple-zeta basis, and MP2 in that and a quadruple-zeta one, in PySCF (8 atoms): 13,529 s on 32 vCPUs (AMD EPYC).", "CCSD(T) in a triple-zeta basis, and MP2 in that and a quadruple-zeta one, in PySCF (3 atoms): 379 s on 8 vCPUs (AMD EPYC).", "CCSD(T) in a triple-zeta basis, and MP2 in that and a quadruple-zeta one, in PySCF, 2 runs (2 to 5 atoms): 4 to 143 s each on 4 vCPUs (AMD EPYC).", "CCSD(T) in a triple-zeta basis, and MP2 in that and a quadruple-zeta one, in PySCF (6 atoms): 3,412 s on 16 vCPUs (AMD EPYC)."]}